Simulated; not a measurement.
{"reaction": "GaF3 + SiH2Cl2 → GaHF2 + SiHCl2F", "what": "Exchange of ligands in the gas: F on Ga changes places with H on the Si of SiH2Cl2.", "about": "One reaction of two uncharged molecules in the gas. The first is a precursor for atomic layer or chemical vapour deposition, a fragment of one or the product of its earlier exchanges, and the other a co-reactant, etchant, by-product or radical that it may meet. Such reactions run where doses overlap, and are only analogues of those on a surface. The reaction was listed by rule, so the same pair may react faster in another way, and its molecules may never have been made. Each is taken as a monomer, though some, such as BH3 and many of Al's, dimerise. Formulas show which atoms are joined, and no multiple bonds.", "method": {"program": "PySCF 2.15.1, in Gaussian basis sets with density fitting. Elements beyond Kr have scalar-relativistic core potentials, and lighter ones no relativity.", "search": "The learned potential OrbMol-v2 searched each molecule's shapes, conformers and spins. It sought the path from random guesses with the bonds half made, and by drawing the free molecules together, and followed each saddle down on both sides. Isomers of one complex are taken to interconvert freely.", "structures": "The lowest few forms of each molecule and the lowest path's saddles were relaxed in ωB97X-D3(BJ), in def2-TZVP with def2-SVP on C and H. So were that path's intermediates, and the reactants' complex and the deepest one where the potential binds them by over 34 kJ/mol, in one whole spin. That functional also gave the harmonic vibrations (by finite differences), the dipoles, the Mayer bond orders and the Hirshfeld charges, whose free atoms are spherical, spin-restricted Hartree–Fock ones.", "energies": "Single points on those structures in def2-TZVPD, with no counterpoise correction. ωB97M-V is the main method, and each molecule has the spin that is lowest in it. Open shells are unrestricted, and so is a singlet saddle, pair's complex or molecule with a partly filled d shell, where ωB97X-D3(BJ) finds that lower. Those states were tested for stability only in that functional, from which the others start. The d⁰ molecules of Cr, Ru and Os were tested too, unless a doubt says otherwise, but are taken as open shells only where all four functionals prefer that by 8 kJ/mol or more, since exact exchange favours it. Other singlet molecules are restricted and untested. r²SCAN has no exact exchange, and usually puts barriers too low. Spin–orbit coupling is left out, but for the levels of free O, OH and halogen atoms, which are from separate first-order PBE0 runs in our DFT code.", "CCSD(T)": "On restricted Hartree–Fock orbitals with a frozen core, in def2-TZVPP, plus MP2's change on going to def2-QZVPP. It isn't extrapolated to a complete basis. Transition metals' outer s and p shells, and the d shells of Ga to Br and In to I, are correlated in these valence bases with no counterpoise correction, which overbinds their saddles and complexes (by up to 26 kJ/mol, or 39%, in a few tests in MP2).", "thermal_terms": "Ideal gases at 1 bar, of rigid rotors with unscaled harmonic vibrations, each in one conformer. The entropy of modes under about 100 cm⁻¹ is damped by Grimme's formula. All the methods share these terms.", "rates": "Transition-state theory from the free reactants over each saddle, with Eckart's tunnelling. That is in series with their meeting, as hard spheres 5 Å across, and with the products' parting, by detailed balance with such a meeting (or for a single product, with its falling apart at kT/h). They're forward rates, in the limit of high pressure, with any complex in a steady state. An error of 10 kJ/mol changes one eightfold at 300 °C. The shared entropies' error can be tenfold too, and isn't in the spread."}, "known_errors": ["Against measurements on small molecules, ωB97M-V missed three of our five marks. Its reaction enthalpies are off by 7 kJ/mol on average (8%) in 27 cases with no transition metal, which passed, and by 20 (24%) in 14 with one, which missed. Its 16 rates of abstraction are off threefold on average, which passed. Its 12 other rates are off twentyfold, and their changes between like cases by 106%, which missed. The worst are its only two of transition metals: Ti(NMe2)4 with NH3 is ten million times too slow, for no known reason, and Fe(CO)4 with H2, which changes spin, 20,000 times too fast. Its 20 activation energies are off by 7 kJ/mol (42%), which missed. In that order CCSD(T), which lacks that Ti case, is off by 6%, 16%, elevenfold, eightfold and 21%. Four more cases have no calculated rate. Nearly all the rates are of silanes and germanes, and none is of Mo, W, Ru, Rh or Ir, nor of an exchange between centres, a silylation, an addition to an oxo or a transfer of O.", "In 47 random cases with a rate, most of them small, a separate search from other random starts gave one over ten times higher in 1 (2%), by 300,000 times, and over ten times lower in 2.", "DFT refines only the potential's lowest saddle for a stage, unless that fails. "], "molecules": {"GaF3": {"spin": "singlet", "reacting_bonds": ["Ga–F 1.73 Å, order 1.06"], "charges_e": ["Ga +0.83"], "dipole_D": 0.02, "symmetry_number": 6}, "SiH2Cl2": {"spin": "singlet", "reacting_bonds": ["Si–H 1.47 Å, order 0.94"], "charges_e": ["Si +0.35"], "dipole_D": 1.23, "symmetry_number": 2}, "GaHF2": {"spin": "singlet", "reacting_bonds": ["Ga–H 1.54 Å, order 0.97"], "charges_e": ["Ga +0.68"], "dipole_D": 2.55, "symmetry_number": 2}, "SiHCl2F": {"spin": "singlet", "reacting_bonds": ["Si–F 1.59 Å, order 1.15"], "charges_e": ["Si +0.43"], "dipole_D": 1.05, "symmetry_number": 1}}, "reaction_enthalpy_at_298_K_kJ_mol": {"ωB97M-V": -94.9, "PW6B95-D3(BJ)": -91.2, "PBE0-D3(BJ)": -88.5, "r²SCAN-D4": -92.5, "CCSD(T)": -90.4, "range": "6.4 kJ/mol, 7% of their mean size", "signs": "agree"}, "of_which_zero_point_kJ_mol": -1.6, "reaction_entropy_at_298_K_J_mol_K": 9.8, "ωB97M-V_reaction_free_energy_at_1_bar_kJ_mol": {"100 °C": -98.6, "200 °C": -99.7, "300 °C": -100.8, "400 °C": -101.9}, "paths": [{"whole_spin": "singlet", "tries": 192, "path": "The lowest found. A lower one may exist.", "stages": [{"saddle_between": "the reactants' complex and the products' complex, by descents in DFT", "imaginary_mode_cm-1": "115i", "enthalpy_over_the_free_reactants_at_298_K_kJ_mol": {"ωB97M-V": 3.5, "PW6B95-D3(BJ)": 0.3, "PBE0-D3(BJ)": 0.6, "r²SCAN-D4": -6.3, "CCSD(T)": 8.0, "range": "14.3 kJ/mol, of values near zero", "signs": "differ"}, "of_which_zero_point_kJ_mol": 3.9, "entropy_at_298_K_J_mol_K": -162.5, "parting": ["Ga–F 1.90 Å, order 0.53", "Si–H 1.69 Å, order 0.50"], "forming": ["Ga–H 1.68 Å, order 0.45", "Si–F 1.87 Å, order 0.56"], "other_bonds_between_the_two": ["Ga–Si 2.76 Å, order 0.19"], "charge_on_the_first_reactants_atoms_e": -0.05, "structure_Å": "Ga 0.00 0.00 0.00; F -1.28 0.72 0.92; F 1.03 1.36 -0.83; F 0.99 -1.29 0.61; Cl -0.82 0.28 -4.02; Si 0.54 0.85 -2.57; H -0.42 -0.16 -1.62; H 0.62 2.28 -2.87; Cl 2.20 -0.26 -2.89"}], "lowest_complexes_found": [{"what": "the products' complex", "enthalpy_over_the_free_reactants_at_298_K_kJ_mol": {"ωB97M-V": -132.7, "PW6B95-D3(BJ)": -126.5, "PBE0-D3(BJ)": -121.3, "r²SCAN-D4": -132.5, "range": "11.4 kJ/mol, 9% of their mean size", "signs": "agree"}, "entropy_at_298_K_J_mol_K": -142.8, "parting": ["Ga–F 2.19 Å, order 0.19", "Si–H 4.41 Å, order 0.00"], "forming": ["Ga–H 1.54 Å, order 0.97", "Si–F 1.64 Å, order 0.93"], "charge_on_the_first_reactants_atoms_e": -0.17}, {"what": "the reactants' complex", "enthalpy_over_the_free_reactants_at_298_K_kJ_mol": {"ωB97M-V": -56.2, "PW6B95-D3(BJ)": -54.5, "PBE0-D3(BJ)": -54.2, "r²SCAN-D4": -59.6, "range": "5.4 kJ/mol, 10% of their mean size", "signs": "agree"}, "entropy_at_298_K_J_mol_K": -145.3, "parting": ["Ga–F 1.77 Å, order 0.87", "Si–H 1.46 Å, order 0.95"], "forming": ["Ga–H 3.57 Å, order 0.00", "Si–F 2.63 Å, order 0.10"], "other_bonds_between_the_two": ["Ga–Cl 2.42 Å, order 0.41"], "charge_on_the_first_reactants_atoms_e": -0.23}]}], "rates": {"°C": [100, 200, 300, 400], "log10_rate_constant_cm3_per_molecule_and_s": {"ωB97M-V": [-15.5, -15.3, -15.1, -15.0], "PW6B95-D3(BJ)": [-15.0, -14.9, -14.8, -14.7], "PBE0-D3(BJ)": [-15.1, -14.9, -14.8, -14.7], "r²SCAN-D4": [-14.1, -14.2, -14.2, -14.2], "CCSD(T)": [-16.1, -15.8, -15.5, -15.3], "range": [2.0, 1.6, 1.3, 1.1]}, "ωB97M-V_log10_chance_per_collision": [-5.9, -5.8, -5.7, -5.6], "ωB97M-V_limited_at_300_°C_by": "a saddle", "ωB97M-V_tunnelling_factor_at_the_highest_saddle": [1.0, 1.0, 1.0, 1.0]}, "run_times": ["search over shapes, conformers and spins, with the learned potential OrbMol-v2, 4 runs (4 to 5 atoms): 12 to 18 s each on 4 vCPUs (AMD EPYC, Intel Xeon).", "ωB97X-D3(BJ) relaxations and vibrations, and single points in four functionals, in PySCF, 4 runs (4 to 5 atoms): 55 to 121 s each on 4 vCPUs (AMD EPYC, Intel Xeon).", "search for a reaction's path, with the learned potential OrbMol-v2, 2 runs (9 atoms): 150 to 213 s each on 16 vCPUs (AMD EPYC).", "ωB97X-D3(BJ) saddle search and vibrations, and single points in four functionals, in PySCF (9 atoms): 1,391 s on 8 vCPUs (Intel Xeon).", "ωB97X-D3(BJ) relaxation of a complex, its vibrations, and single points in four functionals, in PySCF, 2 runs (9 atoms): 642 to 831 s each on 8 vCPUs (Intel Xeon).", "CCSD(T) in a triple-zeta basis, and MP2 in that and a quadruple-zeta one, in PySCF (9 atoms): 1,250 s on 16 vCPUs (AMD EPYC).", "CCSD(T) in a triple-zeta basis, and MP2 in that and a quadruple-zeta one, in PySCF, 4 runs (4 to 5 atoms): 49 to 154 s each on 4 vCPUs (AMD EPYC, Intel Xeon)."]}